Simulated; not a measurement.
{"material": "R-3m Sb(0001) on Ibam Ba₂ZnSb₂(010)", "family": "metals on semiconductors and insulators", "design": {"substrate": "Ba2ZnSb2", "film": "Sb", "fit": 1}, "method": "One abrupt interface between two stoichiometric slabs in vacuum, at 0 K, with the film strained to the substrate. Indices are on the axes of each space group's standard setting. Each crystal was relaxed beforehand in r²SCAN+rVV10 in VASP. The learned potential PET-MAD ranked its faces and endings, and with D3 chose the arrangement, and but for magnetic metals and some other magnets set the film's thinning and inner displacements and each slab's far face, which DFT holds as they are. r²SCAN+rVV10 in our DFT code (PAW, 480 eV, dipole correction) relaxed up to 6 Å on each side of the interface, and the same atoms of each slab alone, for up to three pairs of endings. The values are those of the pair with the highest work of separation less the cost of its two cuts, which is the potential's less what the bare slabs gain in DFT. Band edges are those of the unstrained bulk crystals in HSE06, plus any spin–orbit shift from r²SCAN in VASP, lined up by the atoms' potentials in each slab's middle, and followed to the interface along any field there.", "check_against_measurements": {"summary": "The barriers were compared with published measurements on 249 pairs, whatever face was measured and with a pair's two barriers related by its measured gap, and were 0.45 eV off for electrons and 0.53 for holes (root mean square), with the largest misses on wide gaps. Their differences between two substrates under one metal beat predicting none, though for electrons only narrowly without the gaps of over 5 eV, but those between two metals on one substrate didn't: they were 0.44 eV off against 0.38, though 70% of those measured at 0.2 eV or more had the right sign. The works were compared with those of 62 pairs, mostly from liquid drops on ceramics or glass and then raised by 28% (the median by which the solid metals' calculated surface energies exceed their liquids' measured surface tensions), and were 0.76 J/m² too high on average, most of all on nitrides, SiC and diamond, and their differences were worse than predicting none (1.04 against 0.54 J/m²). The dipole is unchecked. Where two metals' barriers were calculated to differ by 0.65 eV or more, the measured difference was typically a third of that, so a ranking of metals is the calculation's, and may not hold in real contacts. The 25 electron barriers that were calculated at 0.6 eV or less, with 1.5 eV or more for holes, were 0.5 eV too low on average. About a fifth of the library was added after this comparison: most of its magnets, ordered alloys and semimetals, every crystal of over 24 atoms, and those with Pr, Nd or a noble gas. Eleven electron barriers with those metals, seven of them Cr's, were then 0.77 eV off, or 0.43 without Cr on BN, which was 2.2 eV too low. Three more were stopped unfinished.", "properties": {"electron barrier": {"bar": "missed, with an error in a change of substrate of 0.63 eV, against a bar of 0.40 and 1.31 for predicting no change", "least_change_taken_as_resolved": "0.65 eV"}, "hole barrier": {"bar": "missed, with an error in a change of substrate of 0.80 eV, against a bar of 0.40 and 1.71 for predicting no change", "least_change_taken_as_resolved": "0.8 eV"}}, "failed": {"a barrier's change between two metals on one substrate": "an error of 0.44 eV, against a bar of 0.40 and 0.38 for predicting no change", "work of separation": "an error in a change of 1.04 J/m², against a bar of 0.45 and 0.54 for predicting no change"}}, "known_limit": "Against measurements of liquid metals on crystals with a gap, this method's works of separation did worse than predicting no change. They are those of ideal, clean faces, and can be many times the measured ones, above all on diamond, SiC and nitrides. Our DFT code often warns that a k-mesh, which is shifted off Γ, lacks the crystal's symmetry. For 107 bulk crystals with that warning, the HSE06 gaps were within 0.1 eV of VASP's. Its effect on the slabs is untested.", "warnings": ["Nothing tests how far the two crystals would react in time, or whether this interface could be grown. Other faces, endings or oxygen contents can give very different values."], "caution": "Some of these results are doubtful; see the notes after them.", "substrate": {"formula": "Ba2ZnSb2", "space_group": "Ibam", "lattice_lengths_A": [7.205, 14.174, 6.968], "face": "(010)", "cells_in_the_ending": 1, "outer_planes_before_relaxing": "Ba₂, Sb₂ at 0.4 Å, Zn₂ at 1.9 Å", "on_the_relaxed_bare_face": "each element's outermost atom lies at a depth of 0.0 Å for Ba, 0.3 Å for Sb and 1.9 Å for Zn", "hse06_gap_eV": 0.62, "r2scan_rvv10_gap_without_spin_orbit_coupling_eV": 0.56, "spin_orbit_coupling_included": true, "bare_ionisation_energy_eV": 3.0, "bare_electron_affinity_eV": 2.38}, "film": {"formula": "Sb", "space_group": "R-3m", "lattice_lengths_A": [4.33, 4.33, 11.337], "face": "(0001)", "cells_in_the_ending": 1, "outer_planes_before_relaxing": "Sb, Sb at 1.5 Å", "note": "The lattice lengths are the unstrained crystal's, and the bare levels the strained film's.", "bare_work_function_eV": 4.02}, "fit": "10 cells of Sb(0001) on 3 of Ba₂ZnSb₂(010), with [10-10] along [100], in 150.6 Å² and 200 atoms; the film is strained by −3.4% and −3.9% in the plane and +5.1% along its normal", "values": {"electron_barrier_eV": 0.45, "hole_barrier_eV": 0.17, "work_of_separation_J_per_m2": 0.49, "shortest_distance_across_A": 3.51, "interface_dipole_eV": 1.2}, "standard_errors": {}, "definitions": {"electron_barrier_eV": "The substrate's conduction edge less the Fermi level.", "hole_barrier_eV": "The Fermi level less the substrate's valence edge.", "work_of_separation_J_per_m2": "The energy to part the interface into two relaxed slabs, with the film still strained.", "shortest_distance_across_A": "The shortest distance between an atom of the substrate and one of the film.", "interface_dipole_eV": "How far joining raises the film's levels against the substrate's, from where a common vacuum level puts them."}, "search": ["the learned potential PET-MAD, with D3's dispersion, relaxed 32 placings, and has a work of separation of 0.58 J/m² for this one", "Ba₂ZnSb₂ ends, before relaxing and in one cell of its face, in Ba₂, Sb₂ at 0.4 Å, Zn₂ at 1.9 Å", "Sb ends, before relaxing and in one cell of its face, in Sb, Sb at 1.5 Å"], "other_endings": [], "bonding": "shortest distance across 3.51 Å (Sb–Ba, the film's atom first); contacts within 1.17 times their covalent radii and 0.7 Å of both atoms' shortest: Sb–Ba 8.6 per nm² at 3.51–4.04 Å", "structure": {"cell_A": [[0.0, 7.205, 0.0], [-20.905, 0.0, 0.0], [0.0, 0.0, 56.0]], "symbols": "Ba Ba Sb Sb Zn Zn Sb Sb Ba Ba Ba Ba Sb Sb Zn Zn Sb Sb Ba Ba Ba Ba Sb Sb Zn Zn Sb Sb Ba Ba Ba Ba Sb Sb Zn Zn Sb Sb Ba Ba Ba Ba Sb Sb Zn Zn Sb Sb Ba Ba Ba Ba Sb Sb Zn Zn Sb Sb Ba Ba Ba Ba Sb Sb Zn Zn Sb Sb Ba Ba Ba Ba Sb Sb Zn Zn Sb Sb Ba Ba Ba Ba Sb Sb Zn Zn Sb Sb Ba Ba Ba Ba Sb Sb Zn Zn Sb Sb Ba Ba Ba Ba Sb Sb Zn Zn Sb Sb Ba Ba Ba Ba Sb Sb Zn Zn Sb Sb Ba Ba Sb Sb Sb Sb Sb Sb Sb Sb Sb Sb Sb Sb Sb Sb Sb Sb Sb Sb Sb Sb Sb Sb Sb Sb Sb Sb Sb Sb Sb Sb Sb Sb Sb Sb Sb Sb Sb Sb Sb Sb Sb Sb Sb Sb Sb Sb Sb Sb Sb Sb Sb Sb Sb Sb Sb Sb Sb Sb Sb Sb Sb Sb Sb Sb Sb Sb Sb Sb Sb Sb Sb Sb Sb Sb Sb Sb Sb Sb Sb Sb", "substrate_atoms": 120, "positions_from_the_learned_potential_A": [[-13.93, 5.69, 7.2], [-10.45, 1.53, 7.21], [-10.45, 5.1, 7.55], [-13.93, 2.13, 7.55], [-12.19, 3.61, 9.12], [-8.71, 3.61, 9.12], [-10.45, 2.13, 10.64], [-13.93, 5.09, 10.64], [-6.96, 1.45, 11.05], [-10.45, 5.76, 11.05], [-10.45, 2.14, 14.22], [-13.94, 5.07, 14.22], [-13.94, 1.48, 14.59], [-10.45, 5.73, 14.59], [-8.71, 0.0, 16.16], [-12.19, 0.0, 16.16], [-13.94, 5.73, 17.72], [-10.45, 1.48, 17.72], [-10.45, 5.07, 18.1], [-6.97, 2.14, 18.1], [-13.94, 5.74, 21.31], [-10.45, 1.46, 21.31], [-10.45, 5.08, 21.68], [-13.94, 2.12, 21.68], [-12.19, 3.6, 23.25], [-8.71, 3.6, 23.25], [-10.45, 2.12, 24.81], [-13.94, 5.08, 24.81], [-6.97, 1.46, 25.19], [-10.45, 5.74, 25.19], [-10.46, 2.18, 28.35], [-13.96, 5.02, 28.35], [-13.96, 1.47, 28.73], [-10.45, 5.73, 28.73], [-8.71, 7.2, 30.24], [-12.2, 7.2, 30.23], [-6.98, 5.72, 31.81], [-10.46, 1.48, 31.79], [-10.47, 5.21, 32.28], [-7.05, 2.05, 32.29], [-6.97, 5.69, 7.2], [-3.48, 1.53, 7.21], [-3.48, 5.1, 7.55], [-6.96, 2.13, 7.55], [-5.22, 3.61, 9.12], [-1.74, 3.61, 9.12], [-3.48, 2.13, 10.64], [-6.96, 5.09, 10.64], [-20.9, 1.45, 11.05], [-3.48, 5.76, 11.05], [-3.48, 2.14, 14.22], [-6.97, 5.07, 14.22], [-6.97, 1.48, 14.59], [-3.48, 5.73, 14.59], [-1.74, 0.0, 16.16], [-5.23, 0.0, 16.16], [-6.97, 5.73, 17.72], [-3.48, 1.48, 17.72], [-3.48, 5.07, 18.1], [-0.0, 2.14, 18.1], [-6.97, 5.74, 21.31], [-3.48, 1.46, 21.31], [-3.48, 5.08, 21.68], [-6.97, 2.12, 21.68], [-5.23, 3.6, 23.25], [-1.74, 3.6, 23.25], [-3.48, 2.12, 24.81], [-6.97, 5.08, 24.81], [-0.0, 1.46, 25.19], [-3.48, 5.74, 25.19], [-3.48, 2.14, 28.36], [-6.95, 5.03, 28.36], [-6.96, 1.48, 28.75], [-3.47, 5.72, 28.78], [-1.74, 0.01, 30.35], [-5.23, 0.0, 30.3], [-0.0, 5.72, 31.88], [-3.49, 1.47, 31.84], [-3.54, 5.06, 32.28], [-20.9, 2.16, 32.34], [-20.9, 5.69, 7.2], [-17.42, 1.53, 7.21], [-17.42, 5.1, 7.55], [-20.9, 2.13, 7.55], [-19.16, 3.61, 9.12], [-15.68, 3.61, 9.12], [-17.41, 2.13, 10.64], [-20.9, 5.09, 10.64], [-13.93, 1.45, 11.05], [-17.42, 5.76, 11.05], [-17.42, 2.14, 14.22], [-20.91, 5.07, 14.22], [-20.91, 1.48, 14.59], [-17.42, 5.73, 14.59], [-15.68, 0.0, 16.16], [-19.16, 0.0, 16.16], [0.0, 5.73, 17.72], [-17.42, 1.48, 17.72], [-17.42, 5.07, 18.1], [-13.94, 2.14, 18.1], [-20.91, 5.74, 21.31], [-17.42, 1.46, 21.31], [-17.42, 5.08, 21.68], [0.0, 2.12, 21.68], [-19.16, 3.6, 23.25], [-15.68, 3.6, 23.25], [-17.42, 2.12, 24.81], [0.0, 5.08, 24.81], [-13.94, 1.46, 25.19], [-17.42, 5.74, 25.19], [-17.45, 2.15, 28.36], [-0.01, 5.06, 28.37], [-0.01, 1.49, 28.79], [-17.46, 5.72, 28.76], [-15.7, 7.2, 30.26], [-19.18, 0.01, 30.33], [-13.94, 5.72, 31.79], [-17.42, 1.47, 31.83], [-17.37, 5.1, 32.28], [-13.9, 2.02, 32.26], [-16.57, 2.44, 48.8], [-18.66, 3.63, 47.21], [-16.57, 4.81, 44.76], [-18.66, 6.01, 43.19], [-18.66, 3.61, 40.81], [-16.58, 4.8, 39.23], [-16.59, 2.35, 36.83], [-18.68, 3.56, 35.28], [-20.75, 2.44, 48.8], [-1.93, 3.63, 47.21], [-20.75, 4.81, 44.76], [-1.93, 6.01, 43.19], [-1.93, 3.61, 40.81], [-20.74, 4.81, 39.2], [-20.75, 2.38, 36.87], [-1.93, 3.58, 35.27], [-18.66, 6.04, 48.8], [-20.75, 0.03, 47.21], [-18.66, 1.21, 44.76], [-20.75, 2.41, 43.19], [-20.75, 0.01, 40.81], [-18.67, 1.21, 39.24], [-18.65, 6.04, 36.75], [-20.75, 7.18, 35.14], [-4.03, 2.44, 48.8], [-6.11, 3.63, 47.21], [-4.02, 4.81, 44.76], [-6.11, 6.01, 43.19], [-6.11, 3.61, 40.81], [-4.02, 4.8, 39.23], [-4.0, 2.35, 36.83], [-6.05, 3.63, 35.31], [-1.93, 6.04, 48.8], [-4.02, 0.03, 47.21], [-1.93, 1.21, 44.76], [-4.02, 2.41, 43.19], [-4.02, 0.01, 40.81], [-1.92, 1.2, 39.24], [-1.94, 6.03, 36.77], [-4.08, 7.2, 35.16], [-8.21, 2.44, 48.8], [-10.3, 3.63, 47.21], [-8.21, 4.81, 44.76], [-10.29, 6.01, 43.19], [-10.29, 3.61, 40.81], [-8.21, 4.81, 39.21], [-8.17, 2.36, 36.87], [-10.28, 3.56, 35.36], [-6.12, 6.04, 48.8], [-8.2, 0.03, 47.21], [-6.12, 1.21, 44.76], [-8.2, 2.41, 43.19], [-8.2, 0.01, 40.81], [-6.11, 1.2, 39.24], [-6.12, 6.03, 36.85], [-8.18, 7.17, 35.18], [-12.39, 2.44, 48.8], [-14.48, 3.63, 47.21], [-12.39, 4.81, 44.76], [-14.48, 6.01, 43.19], [-14.47, 3.61, 40.81], [-12.38, 4.81, 39.22], [-12.4, 2.35, 36.86], [-14.52, 3.63, 35.34], [-10.3, 6.04, 48.8], [-12.39, 0.03, 47.21], [-10.3, 1.21, 44.76], [-12.38, 2.41, 43.19], [-12.38, 0.01, 40.81], [-10.29, 1.22, 39.23], [-10.3, 6.05, 36.82], [-12.43, 7.17, 35.18], [-14.48, 6.04, 48.8], [-16.57, 0.03, 47.21], [-14.48, 1.21, 44.76], [-16.57, 2.41, 43.19], [-16.57, 0.01, 40.81], [-14.47, 1.2, 39.24], [-14.47, 6.03, 36.87], [-16.49, 7.2, 35.15]], "relaxed_positions_A": [[-13.93, 5.69, 7.2], [-10.45, 1.53, 7.21], [-10.45, 5.1, 7.55], [-13.93, 2.13, 7.55], [-12.19, 3.61, 9.12], [-8.71, 3.61, 9.12], [-10.45, 2.13, 10.64], [-13.93, 5.09, 10.64], [-6.96, 1.45, 11.05], [-10.45, 5.76, 11.05], [-10.45, 2.14, 14.22], [-13.94, 5.07, 14.22], [-13.94, 1.48, 14.59], [-10.45, 5.73, 14.59], [-8.71, 0.0, 16.16], [-12.19, 0.0, 16.16], [-13.94, 5.73, 17.72], [-10.45, 1.48, 17.72], [-10.45, 5.07, 18.1], [-6.97, 2.14, 18.1], [-13.94, 5.74, 21.31], [-10.45, 1.46, 21.31], [-10.45, 5.08, 21.68], [-13.94, 2.12, 21.68], [-12.19, 3.6, 23.25], [-8.71, 3.6, 23.25], [-10.45, 2.12, 24.81], [-13.94, 5.08, 24.81], [-6.97, 1.46, 25.19], [-10.45, 5.74, 25.19], [-10.45, 2.14, 28.39], [-13.95, 5.05, 28.39], [-13.95, 1.47, 28.74], [-10.45, 5.72, 28.74], [-8.71, 7.2, 30.3], [-12.2, 7.2, 30.28], [-6.98, 5.7, 31.87], [-10.46, 1.49, 31.86], [-10.47, 5.18, 32.25], [-7.02, 2.07, 32.25], [-6.97, 5.69, 7.2], [-3.48, 1.53, 7.21], [-3.48, 5.1, 7.55], [-6.96, 2.13, 7.55], [-5.22, 3.61, 9.12], [-1.74, 3.61, 9.12], [-3.48, 2.13, 10.64], [-6.96, 5.09, 10.64], [-20.9, 1.45, 11.05], [-3.48, 5.76, 11.05], [-3.48, 2.14, 14.22], [-6.97, 5.07, 14.22], [-6.97, 1.48, 14.59], [-3.48, 5.73, 14.59], [-1.74, 0.0, 16.16], [-5.23, 0.0, 16.16], [-6.97, 5.73, 17.72], [-3.48, 1.48, 17.72], [-3.48, 5.07, 18.1], [0.0, 2.14, 18.1], [-6.97, 5.74, 21.31], [-3.48, 1.46, 21.31], [-3.48, 5.08, 21.68], [-6.97, 2.12, 21.68], [-5.23, 3.6, 23.25], [-1.74, 3.6, 23.25], [-3.48, 2.12, 24.81], [-6.97, 5.08, 24.81], [0.0, 1.46, 25.19], [-3.48, 5.74, 25.19], [-3.48, 2.13, 28.39], [-6.96, 5.06, 28.39], [-6.96, 1.47, 28.75], [-3.47, 5.72, 28.79], [-1.74, 0.01, 30.36], [-5.22, 0.0, 30.33], [-0.0, 5.7, 31.9], [-3.49, 1.51, 31.88], [-3.51, 5.08, 32.28], [-20.9, 2.16, 32.31], [-20.9, 5.69, 7.2], [-17.42, 1.53, 7.21], [-17.42, 5.1, 7.55], [-20.9, 2.13, 7.55], [-19.16, 3.61, 9.12], [-15.68, 3.61, 9.12], [-17.41, 2.13, 10.64], [-20.9, 5.09, 10.64], [-13.93, 1.45, 11.05], [-17.42, 5.76, 11.05], [-17.42, 2.14, 14.22], [-20.91, 5.07, 14.22], [-20.91, 1.48, 14.59], [-17.42, 5.73, 14.59], [-15.68, 0.0, 16.16], [-19.16, 0.0, 16.16], [0.0, 5.73, 17.72], [-17.42, 1.48, 17.72], [-17.42, 5.07, 18.1], [-13.94, 2.14, 18.1], [-20.91, 5.74, 21.31], [-17.42, 1.46, 21.31], [-17.42, 5.08, 21.68], [0.0, 2.12, 21.68], [-19.16, 3.6, 23.25], [-15.68, 3.6, 23.25], [-17.42, 2.12, 24.81], [0.0, 5.08, 24.81], [-13.94, 1.46, 25.19], [-17.42, 5.74, 25.19], [-17.44, 2.13, 28.39], [-0.01, 5.07, 28.4], [-0.01, 1.48, 28.79], [-17.44, 5.72, 28.77], [-15.7, 7.2, 30.31], [-19.18, 0.01, 30.36], [-13.94, 5.7, 31.85], [-17.42, 1.5, 31.88], [-17.4, 5.1, 32.27], [-13.91, 2.05, 32.22], [-16.57, 2.46, 48.76], [-18.66, 3.66, 47.18], [-16.57, 4.84, 44.73], [-18.66, 6.03, 43.15], [-18.66, 3.64, 40.78], [-16.57, 4.82, 39.2], [-16.59, 2.36, 36.8], [-18.72, 3.54, 35.28], [-20.75, 2.46, 48.76], [-1.93, 3.66, 47.18], [-20.75, 4.84, 44.73], [-1.93, 6.03, 43.15], [-1.93, 3.64, 40.78], [-20.75, 4.82, 39.17], [-20.76, 2.36, 36.92], [-1.89, 3.55, 35.28], [-18.66, 6.06, 48.76], [-20.75, 0.05, 47.18], [-18.66, 1.24, 44.73], [-20.75, 2.43, 43.15], [-20.75, 0.03, 40.78], [-18.66, 1.22, 39.21], [-18.64, 6.04, 36.71], [-20.75, 7.19, 35.12], [-4.03, 2.46, 48.76], [-6.11, 3.66, 47.18], [-4.03, 4.84, 44.73], [-6.11, 6.03, 43.15], [-6.11, 3.64, 40.78], [-4.02, 4.82, 39.2], [-4.0, 2.37, 36.8], [-6.08, 3.64, 35.31], [-1.94, 6.06, 48.76], [-4.02, 0.05, 47.18], [-1.94, 1.24, 44.73], [-4.02, 2.43, 43.15], [-4.02, 0.03, 40.78], [-1.93, 1.22, 39.21], [-1.93, 6.04, 36.73], [-4.09, 7.21, 35.16], [-8.21, 2.46, 48.76], [-10.3, 3.66, 47.18], [-8.21, 4.84, 44.73], [-10.3, 6.03, 43.15], [-10.29, 3.64, 40.78], [-8.21, 4.82, 39.18], [-8.17, 2.37, 36.87], [-10.28, 3.56, 35.36], [-6.12, 6.06, 48.76], [-8.21, 0.05, 47.18], [-6.12, 1.24, 44.73], [-8.2, 2.43, 43.15], [-8.2, 0.03, 40.78], [-6.11, 1.22, 39.22], [-6.14, 6.05, 36.85], [-8.18, 7.19, 35.17], [-12.39, 2.46, 48.76], [-14.48, 3.66, 47.18], [-12.39, 4.84, 44.73], [-14.48, 6.03, 43.15], [-14.48, 3.64, 40.78], [-12.38, 4.82, 39.19], [-12.41, 2.37, 36.84], [-14.51, 3.65, 35.32], [-10.3, 6.06, 48.76], [-12.39, 0.05, 47.18], [-10.3, 1.24, 44.73], [-12.39, 2.43, 43.15], [-12.39, 0.03, 40.78], [-10.29, 1.23, 39.2], [-10.3, 6.06, 36.8], [-12.42, 7.19, 35.16], [-14.48, 6.06, 48.76], [-16.57, 0.05, 47.18], [-14.48, 1.24, 44.73], [-16.57, 2.43, 43.15], [-16.57, 0.03, 40.78], [-14.48, 1.22, 39.22], [-14.46, 6.05, 36.86], [-16.49, 7.2, 35.13]], "largest_force_eV_per_A": 0.016}, "notes_on_the_results": {"warnings": ["Sb has few states at its Fermi level, which its faces, strain or doping can therefore move, and it's calculated without spin–orbit coupling."]}, "run_times": ["structure search with the learned potential PET-MAD and D3 (200 atoms): 129 s on 16 vCPUs (Intel Xeon).", "r²SCAN+rVV10 potentials and edges of a bulk crystal in our DFT code (10 atoms): 10 s on 16 vCPUs (AMD EPYC).", "HSE06 band edges of a bulk crystal in our DFT code (10 atoms): 20 s on 16 vCPUs (AMD EPYC).", "r²SCAN+rVV10 relaxation of a slab in our DFT code, 3 runs (80 to 200 atoms): 128 to 1,570 s each on 16 vCPUs (AMD EPYC).", "r²SCAN+rVV10 single point of a slab in our DFT code, 2 runs (120 to 200 atoms): 265 to 1,011 s each on 60 vCPUs (Intel Xeon).", "r²SCAN+rVV10 single point of a slab in our DFT code (80 atoms): 189 s on 16 vCPUs (AMD EPYC)."]}